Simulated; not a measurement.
{"reaction": "TiF4 + SiCl(CH3)3 → TiClF3 + SiF(CH3)3", "what": "Exchange of ligands in the gas: F on Ti changes places with Cl on the Si of SiCl(CH3)3.", "about": "One reaction of two uncharged molecules in the gas. The first is a precursor for atomic layer or chemical vapour deposition, a fragment of one or the product of its earlier exchanges, and the other a co-reactant, etchant, by-product or radical that it may meet. Such reactions run where doses overlap, and are only analogues of those on a surface. The reaction was listed by rule, so the same pair may react faster in another way, and its molecules may never have been made. Each is taken as a monomer, though some, such as BH3 and many of Al's, dimerise. Formulas show which atoms are joined, and no multiple bonds.", "method": {"program": "PySCF 2.15.1, in Gaussian basis sets with density fitting. Elements beyond Kr have scalar-relativistic core potentials, and lighter ones no relativity.", "search": "The learned potential OrbMol-v2 searched each molecule's shapes, conformers and spins. It sought the path from random guesses with the bonds half made, and by drawing the free molecules together, and followed each saddle down on both sides. Isomers of one complex are taken to interconvert freely.", "structures": "The lowest few forms of each molecule and the lowest path's saddles were relaxed in ωB97X-D3(BJ), in def2-TZVP with def2-SVP on C and H. So were that path's intermediates, and the reactants' complex and the deepest one where the potential binds them by over 34 kJ/mol, in one whole spin. That functional also gave the harmonic vibrations (by finite differences), the dipoles, the Mayer bond orders and the Hirshfeld charges, whose free atoms are spherical, spin-restricted Hartree–Fock ones.", "energies": "Single points on those structures in def2-TZVPD, with no counterpoise correction. ωB97M-V is the main method, and each molecule has the spin that is lowest in it. Open shells are unrestricted, and so is a singlet saddle, pair's complex or molecule with a partly filled d shell, where ωB97X-D3(BJ) finds that lower. Those states were tested for stability only in that functional, from which the others start. The d⁰ molecules of Cr, Ru and Os were tested too, unless a doubt says otherwise, but are taken as open shells only where all four functionals prefer that by 8 kJ/mol or more, since exact exchange favours it. Other singlet molecules are restricted and untested. r²SCAN has no exact exchange, and usually puts barriers too low. Spin–orbit coupling is left out, but for the levels of free O, OH and halogen atoms, which are from separate first-order PBE0 runs in our DFT code.", "CCSD(T)": "On restricted Hartree–Fock orbitals with a frozen core, in def2-TZVPP, plus MP2's change on going to def2-QZVPP. It isn't extrapolated to a complete basis. Transition metals' outer s and p shells, and the d shells of Ga to Br and In to I, are correlated in these valence bases with no counterpoise correction, which overbinds their saddles and complexes (by up to 26 kJ/mol, or 39%, in a few tests in MP2).", "thermal_terms": "Ideal gases at 1 bar, of rigid rotors with unscaled harmonic vibrations, each in one conformer. The entropy of modes under about 100 cm⁻¹ is damped by Grimme's formula. All the methods share these terms.", "rates": "Transition-state theory from the free reactants over each saddle, with Eckart's tunnelling. That is in series with their meeting, as hard spheres 5 Å across, and with the products' parting, by detailed balance with such a meeting (or for a single product, with its falling apart at kT/h). They're forward rates, in the limit of high pressure, with any complex in a steady state. An error of 10 kJ/mol changes one eightfold at 300 °C. The shared entropies' error can be tenfold too, and isn't in the spread."}, "known_errors": ["Against measurements on small molecules, ωB97M-V missed three of our five marks. Its reaction enthalpies are off by 7 kJ/mol on average (8%) in 27 cases with no transition metal, which passed, and by 20 (24%) in 14 with one, which missed. Its 16 rates of abstraction are off threefold on average, which passed. Its 12 other rates are off twentyfold, and their changes between like cases by 106%, which missed. The worst are its only two of transition metals: Ti(NMe2)4 with NH3 is ten million times too slow, for no known reason, and Fe(CO)4 with H2, which changes spin, 20,000 times too fast. Its 20 activation energies are off by 7 kJ/mol (42%), which missed. In that order CCSD(T), which lacks that Ti case, is off by 6%, 16%, elevenfold, eightfold and 21%. Four more cases have no calculated rate. Nearly all the rates are of silanes and germanes, and none is of Mo, W, Ru, Rh or Ir, nor of an exchange between centres, a silylation, an addition to an oxo or a transfer of O.", "In 47 random cases with a rate, most of them small, a separate search from other random starts gave one over ten times higher in 1 (2%), by 300,000 times, and over ten times lower in 2.", "DFT refines only the potential's lowest saddle for a stage, unless that fails. "], "molecules": {"TiF4": {"spin": "singlet", "reacting_bonds": ["Ti–F 1.74 Å, order 0.98"], "dipole_D": 0.0, "symmetry_number": 12}, "SiCl(CH3)3": {"spin": "singlet", "reacting_bonds": ["Si–Cl 2.08 Å, order 1.09"], "charges_e": ["Si +0.39"], "dipole_D": 2.32, "symmetry_number": 3}, "TiClF3": {"spin": "singlet", "reacting_bonds": ["Ti–Cl 2.17 Å, order 1.12"], "dipole_D": 0.09, "symmetry_number": 3}, "SiF(CH3)3": {"spin": "singlet", "reacting_bonds": ["Si–F 1.62 Å, order 1.07"], "charges_e": ["Si +0.45"], "dipole_D": 1.9, "symmetry_number": 3}}, "reaction_enthalpy_at_298_K_kJ_mol": {"ωB97M-V": -9.9, "PW6B95-D3(BJ)": -14.3, "PBE0-D3(BJ)": -8.5, "r²SCAN-D4": -13.9, "CCSD(T)": -18.1, "range": "9.6 kJ/mol, 74% of their mean size", "signs": "agree"}, "of_which_zero_point_kJ_mol": -0.1, "reaction_entropy_at_298_K_J_mol_K": 12.7, "ωB97M-V_reaction_free_energy_at_1_bar_kJ_mol": {"100 °C": -14.6, "200 °C": -15.7, "300 °C": -16.9, "400 °C": -18.0}, "paths": [{"whole_spin": "singlet", "tries": 128, "path": "The lowest found. A lower one may exist.", "stages": [{"saddle_between": "the reactants' complex and the products' complex, by descents on the potential, whose saddle is like this one", "imaginary_mode_cm-1": "175i", "enthalpy_over_the_free_reactants_at_298_K_kJ_mol": {"ωB97M-V": 66.9, "PW6B95-D3(BJ)": 65.1, "PBE0-D3(BJ)": 72.2, "r²SCAN-D4": 64.0, "range": "8.2 kJ/mol, 12% of their mean size", "signs": "agree"}, "of_which_zero_point_kJ_mol": 3.6, "entropy_at_298_K_J_mol_K": -167.5, "parting": ["Ti–F 1.97 Å, order 0.43", "Si–Cl 2.49 Å, order 0.46"], "forming": ["Ti–Cl 2.36 Å, order 0.70", "Si–F 1.93 Å, order 0.46"], "charge_on_the_first_reactants_atoms_e": -0.14, "structure_Å": "Ti 0.00 0.00 0.00; F -0.32 0.84 1.49; F -0.78 -1.53 0.36; F 1.65 -0.53 -0.15; F 0.42 1.71 -0.90; C -1.65 2.22 -3.94; H -1.55 3.15 -4.53; H -2.70 2.12 -3.63; H -1.39 1.38 -4.60; Si -0.48 2.36 -2.48; C 1.21 2.47 -3.26; H 1.16 3.06 -4.19; H 1.96 2.91 -2.58; H 1.56 1.46 -3.52; C -1.15 3.75 -1.44; H -1.56 4.54 -2.09; H -0.40 4.18 -0.77; H -1.99 3.38 -0.82; Cl -1.41 0.14 -1.88"}], "lowest_complexes_found": [{"what": "the products' complex", "enthalpy_over_the_free_reactants_at_298_K_kJ_mol": {"ωB97M-V": -43.7, "PW6B95-D3(BJ)": -47.7, "PBE0-D3(BJ)": -37.9, "r²SCAN-D4": -47.1, "range": "9.8 kJ/mol, 22% of their mean size", "signs": "agree"}, "entropy_at_298_K_J_mol_K": -137.6, "parting": ["Ti–F 2.29 Å, order 0.20", "Si–Cl 3.71 Å, order 0.00"], "forming": ["Ti–Cl 2.21 Å, order 1.03", "Si–F 1.66 Å, order 0.82"], "charge_on_the_first_reactants_atoms_e": -0.13}]}], "rates": {"°C": [100, 200, 300, 400], "log10_rate_constant_cm3_per_molecule_and_s": {"ωB97M-V": [-24.6, -22.6, -21.2, -20.2], "PW6B95-D3(BJ)": [-24.4, -22.4, -21.1, -20.1], "PBE0-D3(BJ)": [-25.4, -23.2, -21.7, -20.7], "r²SCAN-D4": [-24.2, -22.3, -21.0, -20.0], "range": [1.2, 0.9, 0.7, 0.7]}, "ωB97M-V_log10_chance_per_collision": [-15.1, -13.1, -11.8, -10.8], "ωB97M-V_limited_at_300_°C_by": "a saddle", "ωB97M-V_tunnelling_factor_at_the_highest_saddle": [1.0, 1.0, 1.0, 1.0]}, "run_times": ["search over shapes, conformers and spins, with the learned potential OrbMol-v2, 4 runs (5 to 14 atoms): 16 to 29 s each on 4 vCPUs (AMD EPYC).", "ωB97X-D3(BJ) relaxations and vibrations, and single points in four functionals, in PySCF, 4 runs (5 to 14 atoms): 105 to 279 s each on 8 vCPUs (AMD EPYC, Intel Xeon).", "search for a reaction's path, with the learned potential OrbMol-v2, 2 runs (19 atoms): 365 to 476 s each on 16 vCPUs (AMD EPYC, Intel Xeon).", "ωB97X-D3(BJ) saddle search and vibrations, and single points in four functionals, in PySCF (19 atoms): 1,380 s on 16 vCPUs (AMD EPYC).", "ωB97X-D3(BJ) relaxation of a complex, its vibrations, and single points in four functionals, in PySCF (19 atoms): 1,568 s on 16 vCPUs (AMD EPYC).", "CCSD(T) in a triple-zeta basis, and MP2 in that and a quadruple-zeta one, in PySCF, 3 runs (5 to 14 atoms): 162 to 721 s each on 8 vCPUs (AMD EPYC).", "CCSD(T) in a triple-zeta basis, and MP2 in that and a quadruple-zeta one, in PySCF (14 atoms): 504 s on 16 vCPUs (AMD EPYC)."]}